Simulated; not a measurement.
{"series": "A film of Hf₀.₅Zr₀.₅O₂, 8 cation planes thick, at the polar bulk's lattice, between Ir(110) electrodes", "what_changes": "the film's phase, on a face of the fluorite's cube", "about": "These values are gathered from the members' own records, and the series may have further members that aren't given here. A pair of members is compared in the methods that have both. The methods disagree on it if two put it in opposite orders, each by more than any stated margin, and it's otherwise too close to tell if one is within that margin. Signs are counted likewise. A percentage is null where the mean size is within the margin. Agreement between methods doesn't show that they're right.", "quantities": [{"quantity": "the mean of the two faces' electron barriers, with HSE06's band edges, in eV", "methods_and_checks": ["Each is a shorted, periodic stack at 0 K, relaxed in r²SCAN+rVV10 in VASP from one domain, with interfaces that the learned potential PET-MAD proposed. The other methods are single points on that structure. The electrodes are strained onto the film, by amounts and in cells that can differ between members. An alloy is one ordered arrangement. A stack with an electrode of pure Fe, Co or Ni has collinear spin, and any other has no spin, even if it's magnetic. A barrier is the distance from the Fermi level to the film's band edge, extrapolated to its outermost cations along the straight line of the electrostatic potential at its middle's atoms, whose slope is the field. In a polar (001) fluorite that line is fitted with a tail from each face, which falls to 31% a plane, so its field is the one that the middle would have without the faces' distortions. The values with HSE06's edges are r²SCAN+rVV10's, moved by HSE06's shift of the edge in the film's bulk, so for one bulk their changes are r²SCAN+rVV10's own. These ideal interfaces miss our marks against measured ones, which are rough, oxidised and full of defects. Our 52 barriers with HSE06's edges are a mean of 0.6 eV (28%) off, counting three that we couldn't calculate as wholly wrong, and their changes between electrodes 0.47 eV (94%), with 71% of signs right. In GaN the Fermi level always came out too near the valence band, by up to 1.2 eV. In our own tests, HSE06 in the whole stack differed from its edges alone by a mean of 0.15 eV, and by up to 0.7 (25%). An electrode twice as thick moved two stacks' barriers by up to 0.07 eV (3%), and Quantum ESPRESSO matched VASP's PBEsol barriers to a mean of 0.01 eV (under 1%). Faces of nearly the same energy can have very different barriers, and the search can miss a lower one. Between HfO₂, Hf₀.₅Zr₀.₅O₂ and ZrO₂ on one electrode, beyond the usual shift between those films, 30% of the barriers differed by over 0.25 eV (14% of their mean), and the worst by 2.5 eV, which can reverse the change on switching. So such a difference may come from the face that was found, and not from the film or electrode."], "members": [{"member": "monoclinic (P2₁/c)", "HSE06's edges on r²SCAN+rVV10's line-up": 2.47}, {"member": "polar (Pca2₁)", "HSE06's edges on r²SCAN+rVV10's line-up": 2.77}, {"member": "tetragonal (P4₂/nmc)", "note": "The film is reconstructed at a face, which can move a barrier by several tenths of an eV.", "HSE06's edges on r²SCAN+rVV10's line-up": 2.43}]}, {"quantity": "the mean of the two faces' electron barriers, in eV", "methods_and_checks": ["Each is a shorted, periodic stack at 0 K, relaxed in r²SCAN+rVV10 in VASP from one domain, with interfaces that the learned potential PET-MAD proposed. The other methods are single points on that structure. The electrodes are strained onto the film, by amounts and in cells that can differ between members. An alloy is one ordered arrangement. A stack with an electrode of pure Fe, Co or Ni has collinear spin, and any other has no spin, even if it's magnetic. A barrier is the distance from the Fermi level to the film's band edge, extrapolated to its outermost cations along the straight line of the electrostatic potential at its middle's atoms, whose slope is the field. In a polar (001) fluorite that line is fitted with a tail from each face, which falls to 31% a plane, so its field is the one that the middle would have without the faces' distortions. These ideal interfaces miss our marks against measured ones, which are rough, oxidised and full of defects. Our 52 barriers with HSE06's edges are a mean of 0.6 eV (28%) off, counting three that we couldn't calculate as wholly wrong, and their changes between electrodes 0.47 eV (94%), with 71% of signs right. In GaN the Fermi level always came out too near the valence band, by up to 1.2 eV. In our own tests, HSE06 in the whole stack differed from its edges alone by a mean of 0.15 eV, and by up to 0.7 (25%). An electrode twice as thick moved two stacks' barriers by up to 0.07 eV (3%), and Quantum ESPRESSO matched VASP's PBEsol barriers to a mean of 0.01 eV (under 1%). Faces of nearly the same energy can have very different barriers, and the search can miss a lower one. Between HfO₂, Hf₀.₅Zr₀.₅O₂ and ZrO₂ on one electrode, beyond the usual shift between those films, 30% of the barriers differed by over 0.25 eV (14% of their mean), and the worst by 2.5 eV, which can reverse the change on switching. So such a difference may come from the face that was found, and not from the film or electrode."], "members": [{"member": "monoclinic (P2₁/c)", "r²SCAN+rVV10": 2.08, "PBEsol": 1.77, "LDA": 1.71, "RPBE": 1.87, "TASK": 2.54}, {"member": "polar (Pca2₁)", "r²SCAN+rVV10": 2.35, "PBEsol": 2.04, "LDA": 1.99, "RPBE": 2.11, "TASK": 2.76}, {"member": "tetragonal (P4₂/nmc)", "note": "The film is reconstructed at a face, which can move a barrier by several tenths of an eV.", "r²SCAN+rVV10": 1.99, "PBEsol": 1.7, "LDA": 1.64, "RPBE": 1.75, "TASK": 2.35}], "agreement": {"margin": 0.05, "all methods": {"on_each_member's_sign": {"agree": 3, "disagree": 0}, "on_each_pair's_order": {"agree": 3, "disagree": 0}}, "PBEsol against r²SCAN+rVV10": {"on_each_member's_sign": {"agree": 3, "disagree": 0}, "on_each_pair's_order": {"agree": 3, "disagree": 0}, "mean_difference": -0.303, "mean_absolute_difference_as_percent_of_the_mean_size": 14.2, "mean_absolute_difference_in_changes_between_members_as_percent_of_their_mean_size": 5.6}, "LDA against r²SCAN+rVV10": {"on_each_member's_sign": {"agree": 3, "disagree": 0}, "on_each_pair's_order": {"agree": 3, "disagree": 0}, "mean_difference": -0.36, "mean_absolute_difference_as_percent_of_the_mean_size": 16.8, "mean_absolute_difference_in_changes_between_members_as_percent_of_their_mean_size": 5.6}, "RPBE against r²SCAN+rVV10": {"on_each_member's_sign": {"agree": 3, "disagree": 0}, "on_each_pair's_order": {"agree": 3, "disagree": 0}, "mean_difference": -0.23, "mean_absolute_difference_as_percent_of_the_mean_size": 10.7, "mean_absolute_difference_in_changes_between_members_as_percent_of_their_mean_size": 8.3}, "TASK against r²SCAN+rVV10": {"on_each_member's_sign": {"agree": 3, "disagree": 0}, "on_each_pair's_order": {"agree": 3, "disagree": 0}, "mean_difference": 0.41, "mean_absolute_difference_as_percent_of_the_mean_size": 19.2, "mean_absolute_difference_in_changes_between_members_as_percent_of_their_mean_size": 27.8}}}, {"quantity": "the energy over the polar capacitor's, in meV per formula unit", "methods_and_checks": ["Each is a shorted, periodic stack at 0 K, relaxed in r²SCAN+rVV10 in VASP from one domain, with interfaces that the learned potential PET-MAD proposed. The other methods are single points on that structure. The electrodes are strained onto the film, by amounts and in cells that can differ between members. An alloy is one ordered arrangement. A stack with an electrode of pure Fe, Co or Ni has collinear spin, and any other has no spin, even if it's magnetic. These energies have no measured values to be checked against. Faces of nearly the same energy can have very different barriers, and the search can miss a lower one. Between HfO₂, Hf₀.₅Zr₀.₅O₂ and ZrO₂ on one electrode, beyond the usual shift between those films, 30% of the barriers differed by over 0.25 eV (14% of their mean), and the worst by 2.5 eV, which can reverse the change on switching. So such a difference may come from the face that was found, and not from the film or electrode."], "members": [{"member": "monoclinic (P2₁/c)", "r²SCAN+rVV10": -18.4, "PBEsol": -32.66, "LDA": -21.06, "RPBE": -70.52}, {"member": "tetragonal (P4₂/nmc)", "note": "The film is reconstructed at a face, which can move a barrier by several tenths of an eV.", "r²SCAN+rVV10": 57.72, "PBEsol": 50.73, "LDA": 54.78, "RPBE": 31.37}], "agreement": {"margin": 3.0, "all methods": {"on_each_member's_sign": {"agree": 2, "disagree": 0}, "on_each_pair's_order": {"agree": 1, "disagree": 0}}, "PBEsol against r²SCAN+rVV10": {"on_each_member's_sign": {"agree": 2, "disagree": 0}, "on_each_pair's_order": {"agree": 1, "disagree": 0}, "mean_difference": -10.6, "mean_absolute_difference_as_percent_of_the_mean_size": 27.9, "mean_absolute_difference_in_changes_between_members_as_percent_of_their_mean_size": 9.6}, "LDA against r²SCAN+rVV10": {"on_each_member's_sign": {"agree": 2, "disagree": 0}, "on_each_pair's_order": {"agree": 1, "disagree": 0}, "mean_difference": -2.8, "mean_absolute_difference_as_percent_of_the_mean_size": 7.4, "mean_absolute_difference_in_changes_between_members_as_percent_of_their_mean_size": 0.4}, "RPBE against r²SCAN+rVV10": {"on_each_member's_sign": {"agree": 2, "disagree": 0}, "on_each_pair's_order": {"agree": 1, "disagree": 0}, "mean_difference": -39.2, "mean_absolute_difference_as_percent_of_the_mean_size": 103.1, "mean_absolute_difference_in_changes_between_members_as_percent_of_their_mean_size": 33.9}}}]}